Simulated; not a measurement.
{"material": "amorphous Si₄₈Y₄₅Ti₇ oxynitride with 15% N", "family": "silicate, aluminate and oxynitride glasses", "design": {"Al": 0, "Mg": 0, "Sr": 0, "La": 0, "Y": 45, "Sc": 0, "Ta": 0, "Ti": 7, "nitrogen": 15}, "nominal_atomic_percent": {"Si": 18.11, "Y": 16.97, "Ti": 2.64, "O": 52.94, "N": 9.34}, "method": "One small cell of this glass, which a learned potential quenched from the melt. r²SCAN in the DFT code relaxed the atoms without spin, in a cell whose volume the potential had set, and HSE06 was run on the result. A gap lies between a cell's highest filled and lowest empty levels at Γ, so tail and defect states count. The formation energy is from the elements' crystals and O₂ and N₂ molecules, with no correction. The quench is many orders of magnitude faster than any real melt's, and the glass has no hydrogen or pores, so a deposited film may be denser or lighter. This composition may crystallise, unmix or lose nitrogen when it is really melted.", "check_against_measurements": "None of these values has been checked against measurements.", "atoms_in_the_cell": {"N": 8, "O": 43, "Si": 15, "Ti": 2, "Y": 14}, "shows_crystalline_order": false, "formation_energy_ev_per_atom": -3.013, "r2scan_gap_ev": 2.573, "hse06_gap_ev": 3.732, "relaxation": {"converged": true, "steps": 6, "energy_change_ev": -0.133, "largest_force_left_ev_per_angstrom": 0.047}, "structure_from_the_learned_potential": {"cubic_cell_side_angstrom": 10.305, "positions_angstrom": {"N": [[2.264, 5.776, 9.037], [0.947, 0.376, 8.577], [9.935, 5.68, 10.116], [1.106, 8.222, 10.013], [4.937, 1.333, 0.671], [9.267, 2.84, 6.206], [8.54, 1.54, 2.681], [8.166, 6.812, 1.476]], "O": [[2.918, 8.526, 5.044], [0.921, 3.193, 8.308], [10.304, 7.473, 3.4], [1.607, 6.16, 1.424], [0.52, 9.184, 5.948], [4.751, 3.696, 5.226], [7.161, 2.665, 7.999], [4.757, 7.124, 9.375], [6.806, 2.175, 5.36], [4.23, 1.949, 8.572], [5.676, 7.89, 2.046], [4.437, 6.252, 5.862], [8.57, 8.04, 9.374], [7.422, 4.951, 5.945], [7.435, 5.601, 9.22], [7.432, 9.488, 1.303], [7.678, 8.442, 3.762], [1.224, 6.774, 6.413], [8.01, 4.145, 3.14], [6.566, 9.769, 8.723], [0.293, 0.252, 1.559], [5.817, 10.163, 6.141], [2.548, 8.679, 7.66], [2.247, 2.073, 0.027], [4.139, 4.708, 0.442], [9.711, 5.183, 7.309], [9.721, 1.938, 9.945], [6.076, 2.74, 2.695], [4.802, 4.806, 8.301], [5.099, 0.433, 3.36], [3.102, 8.892, 2.442], [7.598, 3.309, 0.611], [8.217, 0.431, 6.788], [3.419, 2.243, 2.778], [9.679, 5.346, 4.759], [5.837, 5.64, 3.669], [7.425, 8.124, 6.682], [2.771, 1.155, 5.863], [3.083, 5.271, 3.787], [0.505, 3.11, 2.22], [2.47, 4.351, 6.273], [0.7, 1.051, 3.959], [3.29, 9.964, 9.739]], "Si": [[0.92, 1.894, 9.318], [3.635, 1.27, 9.913], [1.128, 6.491, 10.14], [4.861, 1.672, 2.312], [1.889, 9.328, 8.995], [3.951, 5.691, 9.416], [7.843, 2.08, 6.629], [10.248, 1.559, 2.575], [7.309, 8.063, 2.181], [7.688, 2.872, 2.165], [9.049, 4.495, 5.958], [8.465, 6.611, 10.107], [6.961, 9.62, 7.168], [1.873, 8.269, 6.245], [3.657, 4.927, 5.3]], "Ti": [[6.47, 4.248, 4.364], [1.352, 5.137, 7.469]], "Y": [[7.152, 0.281, 4.029], [9.1, 9.99, 10.163], [1.129, 8.491, 1.969], [4.684, 1.792, 6.451], [9.727, 5.496, 2.493], [9.368, 7.57, 5.298], [4.236, 7.281, 3.641], [2.547, 4.076, 1.934], [5.366, 9.056, 0.159], [2.838, 0.245, 3.911], [6.132, 6.376, 7.438], [0.628, 1.147, 6.279], [5.753, 3.339, 9.685], [9.01, 3.855, 9.101]]}}, "structure_relaxed_by_dft": {"cubic_cell_side_angstrom": 10.305, "positions_angstrom": {"N": [[2.267, 5.781, 9.013], [0.96, 0.372, 8.564], [9.927, 5.665, 10.081], [1.099, 8.205, 9.995], [4.923, 1.383, 0.69], [9.262, 2.834, 6.218], [8.525, 1.534, 2.745], [8.161, 6.791, 1.458]], "O": [[2.96, 8.554, 5.07], [0.92, 3.187, 8.301], [0.012, 7.453, 3.402], [1.576, 6.135, 1.402], [0.558, 9.175, 5.964], [4.748, 3.718, 5.202], [7.124, 2.638, 7.988], [4.759, 7.115, 9.385], [6.768, 2.181, 5.377], [4.201, 1.976, 8.603], [5.679, 7.908, 2.078], [4.424, 6.267, 5.862], [8.542, 8.001, 9.333], [7.437, 4.953, 5.934], [7.42, 5.561, 9.2], [7.433, 9.445, 1.247], [7.732, 8.464, 3.735], [1.287, 6.779, 6.403], [8.012, 4.155, 3.146], [6.603, 9.801, 8.731], [0.233, 0.229, 1.542], [5.76, 10.174, 6.176], [2.593, 8.677, 7.684], [2.219, 2.075, 0.052], [4.121, 4.708, 0.433], [9.72, 5.195, 7.281], [9.713, 1.936, 9.921], [6.076, 2.772, 2.715], [4.81, 4.8, 8.291], [5.118, 0.449, 3.35], [3.09, 8.884, 2.478], [7.618, 3.285, 0.628], [8.197, 0.429, 6.738], [3.429, 2.262, 2.809], [9.715, 5.333, 4.746], [5.853, 5.684, 3.694], [7.407, 8.143, 6.67], [2.77, 1.182, 5.878], [3.074, 5.287, 3.799], [0.504, 3.06, 2.229], [2.492, 4.351, 6.297], [0.714, 0.993, 3.949], [3.277, 9.975, 9.785]], "Si": [[0.914, 1.887, 9.313], [3.614, 1.284, 9.939], [1.114, 6.478, 10.124], [4.867, 1.704, 2.333], [1.9, 9.325, 9.0], [3.959, 5.675, 9.399], [7.825, 2.082, 6.614], [10.231, 1.517, 2.58], [7.322, 8.056, 2.176], [7.701, 2.873, 2.185], [9.062, 4.491, 5.94], [8.453, 6.585, 10.082], [6.933, 9.626, 7.16], [1.92, 8.281, 6.268], [3.656, 4.944, 5.303]], "Ti": [[6.454, 4.263, 4.337], [1.364, 5.15, 7.463]], "Y": [[7.142, 0.282, 4.082], [9.062, 9.957, 10.08], [1.115, 8.517, 1.956], [4.675, 1.841, 6.5], [9.725, 5.521, 2.482], [9.418, 7.549, 5.289], [4.212, 7.313, 3.652], [2.513, 4.057, 1.934], [5.379, 9.043, 0.162], [2.853, 0.256, 3.934], [6.164, 6.358, 7.436], [0.64, 1.15, 6.285], [5.767, 3.338, 9.702], [9.021, 3.838, 9.059]]}}, "run_times": ["a learned potential's quench at 7 K/ps in LAMMPS, 4 melts to a run, 4 runs (398 to 400 atoms): 2,670 to 4,145 s each on 4 vCPUs (AMD EPYC, Intel Xeon).", "a learned potential's quench of 6 small cells in LAMMPS (82 atoms): 272 s on 4 vCPUs (AMD EPYC).", "r²SCAN relaxation, 6 runs (77 to 82 atoms): 22 to 82 s each on 16 vCPUs (AMD EPYC, Intel Xeon).", "r²SCAN single point, 6 runs (77 to 82 atoms): 9 to 19 s each on 16 vCPUs (AMD EPYC, Intel Xeon).", "HSE06 single point, 6 runs (77 to 82 atoms): 22 to 34 s each on 16 vCPUs (AMD EPYC, Intel Xeon)."]}